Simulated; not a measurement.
{"reaction": "RuOF4 + CH3CH(CH3)OH → RuO(CH3CH(CH3)O)F3 + HF", "what": "Protolysis in the gas: the CH3CH(CH3)O of CH3CH(CH3)OH takes the place of F on Ru, and that leaves with its H.", "abbreviations": {"CH3CH(CH3)O": "isopropoxide"}, "about": "One reaction of two uncharged molecules in the gas. The first is a precursor for atomic layer or chemical vapour deposition, a fragment of one or the product of its earlier exchanges, and the other a co-reactant, etchant, by-product or radical that it may meet. Such reactions run where doses overlap, and are only analogues of those on a surface. The reaction was listed by rule, so the same pair may react faster in another way, and its molecules may never have been made. Each is taken as a monomer, though some, such as BH3 and many of Al's, dimerise. Formulas show which atoms are joined, and no multiple bonds.", "method": {"program": "PySCF 2.15.1, in Gaussian basis sets with density fitting. Elements beyond Kr have scalar-relativistic core potentials, and lighter ones no relativity.", "search": "The learned potential OrbMol-v2 searched each molecule's shapes, conformers and spins. It sought the path from random guesses with the bonds half made, and by drawing the free molecules together, and followed each saddle down on both sides. Isomers of one complex are taken to interconvert freely.", "structures": "The lowest few forms of each molecule and the lowest path's saddles were relaxed in ωB97X-D3(BJ), in def2-TZVP with def2-SVP on C and H. So were that path's intermediates, and the reactants' complex and the deepest one where the potential binds them by over 34 kJ/mol, in one whole spin. That functional also gave the harmonic vibrations (by finite differences), the dipoles, the Mayer bond orders and the Hirshfeld charges, whose free atoms are spherical, spin-restricted Hartree–Fock ones.", "energies": "Single points on those structures in def2-TZVPD, with no counterpoise correction. ωB97M-V is the main method, and each molecule has the spin that is lowest in it. Open shells are unrestricted, and so is a singlet saddle, pair's complex or molecule with a partly filled d shell, where ωB97X-D3(BJ) finds that lower. Those states were tested for stability only in that functional, from which the others start. The d⁰ molecules of Cr, Ru and Os were tested too, unless a doubt says otherwise, but are taken as open shells only where all four functionals prefer that by 8 kJ/mol or more, since exact exchange favours it. Other singlet molecules are restricted and untested. r²SCAN has no exact exchange, and usually puts barriers too low. Spin–orbit coupling is left out, but for the levels of free O, OH and halogen atoms, which are from separate first-order PBE0 runs in our DFT code.", "CCSD(T)": "On restricted Hartree–Fock orbitals with a frozen core, in def2-TZVPP, plus MP2's change on going to def2-QZVPP. It isn't extrapolated to a complete basis. Transition metals' outer s and p shells, and the d shells of Ga to Br and In to I, are correlated in these valence bases with no counterpoise correction, which overbinds their saddles and complexes (by up to 26 kJ/mol, or 39%, in a few tests in MP2).", "thermal_terms": "Ideal gases at 1 bar, of rigid rotors with unscaled harmonic vibrations, each in one conformer. The entropy of modes under about 100 cm⁻¹ is damped by Grimme's formula. All the methods share these terms.", "rates": "Transition-state theory from the free reactants over each saddle, with Eckart's tunnelling. That is in series with their meeting, as hard spheres 5 Å across, and with the products' parting, by detailed balance with such a meeting (or for a single product, with its falling apart at kT/h). They're forward rates, in the limit of high pressure, with any complex in a steady state. An error of 10 kJ/mol changes one eightfold at 300 °C. The shared entropies' error can be tenfold too, and isn't in the spread."}, "known_errors": ["Against measurements on small molecules, ωB97M-V missed three of our five marks. Its reaction enthalpies are off by 7 kJ/mol on average (8%) in 27 cases with no transition metal, which passed, and by 20 (24%) in 14 with one, which missed. Its 16 rates of abstraction are off threefold on average, which passed. Its 12 other rates are off twentyfold, and their changes between like cases by 106%, which missed. The worst are its only two of transition metals: Ti(NMe2)4 with NH3 is ten million times too slow, for no known reason, and Fe(CO)4 with H2, which changes spin, 20,000 times too fast. Its 20 activation energies are off by 7 kJ/mol (42%), which missed. In that order CCSD(T), which lacks that Ti case, is off by 6%, 16%, elevenfold, eightfold and 21%. Four more cases have no calculated rate. Nearly all the rates are of silanes and germanes, and none is of Mo, W, Ru, Rh or Ir, nor of an exchange between centres, a silylation, an addition to an oxo or a transfer of O.", "In 47 random cases with a rate, most of them small, a separate search from other random starts gave one over ten times higher in 1 (2%), by 300,000 times, and over ten times lower in 2.", "DFT refines only the potential's lowest saddle for a stage, unless that fails. "], "molecules": {"RuOF4": {"spin": "singlet", "other_spins_over_it_kJ_mol": {"triplet": {"ωB97M-V": 39.7, "PW6B95-D3(BJ)": 29.9, "PBE0-D3(BJ)": 22.1, "r²SCAN-D4": 12.0}}, "reacting_bonds": ["Ru–F 1.83 Å, order 0.83"], "charges_e": ["Ru +1.00"], "dipole_D": 2.36, "symmetry_number": 4}, "CH3CH(CH3)OH": {"spin": "singlet", "reacting_bonds": ["H–O 0.96 Å, order 0.98"], "dipole_D": 1.7, "symmetry_number": 1}, "RuO(CH3CH(CH3)O)F3": {"spin": "singlet", "other_spins_over_it_kJ_mol": {"triplet": {"ωB97M-V": 32.7, "PW6B95-D3(BJ)": 23.3, "PBE0-D3(BJ)": 15.9, "r²SCAN-D4": 8.5}}, "reacting_bonds": ["Ru–O 1.82 Å, order 1.01"], "charges_e": ["Ru +0.95"], "dipole_D": 4.13, "symmetry_number": 1}, "HF": {"spin": "singlet", "reacting_bonds": ["H–F 0.93 Å, order 0.97"], "dipole_D": 1.9, "symmetry_number": 1}}, "reaction_enthalpy_at_298_K_kJ_mol": {"ωB97M-V": -52.9, "PW6B95-D3(BJ)": -60.6, "PBE0-D3(BJ)": -59.2, "r²SCAN-D4": -58.6, "CCSD(T)": -72.1, "range": "19.2 kJ/mol, 32% of their mean size", "signs": "agree"}, "of_which_zero_point_kJ_mol": -5.7, "reaction_entropy_at_298_K_J_mol_K": -29.3, "ωB97M-V_reaction_free_energy_at_1_bar_kJ_mol": {"100 °C": -41.6, "200 °C": -38.3, "300 °C": -35.0, "400 °C": -31.8}, "paths": [{"whole_spin": "singlet", "tries": 176, "path": "The lowest found. A lower one may exist.", "stages": [{"saddle_between": "the reactants' complex and the products' complex, by descents on the potential, whose saddle is like this one", "imaginary_mode_cm-1": "772i", "enthalpy_over_the_free_reactants_at_298_K_kJ_mol": {"ωB97M-V": -16.3, "PW6B95-D3(BJ)": -14.6, "PBE0-D3(BJ)": -17.0, "r²SCAN-D4": -35.0, "CCSD(T)": -29.3, "range": "20.4 kJ/mol, 91% of their mean size", "signs": "agree"}, "of_which_zero_point_kJ_mol": -4.0, "entropy_at_298_K_J_mol_K": -182.0, "parting": ["Ru–F 2.14 Å, order 0.47", "H–O 1.17 Å, order 0.51"], "forming": ["Ru–O 2.00 Å, order 0.66", "H–F 1.19 Å, order 0.44"], "charge_on_the_first_reactants_atoms_e": -0.14, "structure_Å": "Ru 0.00 0.00 0.00; F -1.45 -1.10 -0.33; F -0.15 0.12 -2.13; F -1.20 1.37 0.02; F 1.27 1.32 -0.31; O 0.37 -0.48 1.47; C 3.21 -1.39 0.21; H 2.93 -2.38 0.60; H 4.31 -1.36 0.10; H 2.93 -0.62 0.95; C 2.56 -1.15 -1.13; H 2.74 -0.11 -1.47; C 3.00 -2.13 -2.21; H 4.08 -2.02 -2.39; H 2.80 -3.16 -1.90; H 2.47 -1.94 -3.16; O 1.11 -1.32 -1.01; H 0.56 -0.81 -1.90"}], "lowest_complexes_found": [{"what": "the reactants' complex", "enthalpy_over_the_free_reactants_at_298_K_kJ_mol": {"ωB97M-V": -66.2, "PW6B95-D3(BJ)": -61.7, "PBE0-D3(BJ)": -56.2, "r²SCAN-D4": -67.8, "range": "11.6 kJ/mol, 18% of their mean size", "signs": "agree"}, "entropy_at_298_K_J_mol_K": -164.5, "parting": ["Ru–F 1.86 Å, order 0.79", "H–O 0.97 Å, order 0.94"], "forming": ["Ru–O 2.29 Å, order 0.38", "H–F 2.22 Å, order 0.00"], "charge_on_the_first_reactants_atoms_e": -0.15}]}], "rates": {"°C": [100, 200, 300, 400], "log10_rate_constant_cm3_per_molecule_and_s": {"ωB97M-V": [-13.7, -14.0, -14.2, -14.3], "PW6B95-D3(BJ)": [-13.9, -14.2, -14.4, -14.5], "PBE0-D3(BJ)": [-13.6, -14.0, -14.2, -14.3], "r²SCAN-D4": [-11.1, -12.0, -12.5, -12.9], "CCSD(T)": [-11.9, -12.6, -13.0, -13.3], "range": [2.8, 2.2, 1.9, 1.6]}, "ωB97M-V_log10_chance_per_collision": [-4.2, -4.6, -4.8, -5.0], "ωB97M-V_limited_at_300_°C_by": "a saddle", "ωB97M-V_tunnelling_factor_at_the_highest_saddle": [1.0, 1.0, 1.0, 1.0]}, "doubts": ["Some of these results are doubtful; see the notes after them."], "notes_on_the_results": {"doubts": ["Its highest saddle lies below the free reactants in electronic energy, where transition-state theory overstates the rate. No barrier was sought on the way into the complex before it."]}, "run_times": ["search over shapes, conformers and spins, with the learned potential OrbMol-v2, 4 runs (2 to 16 atoms): 12 to 97 s each on 4 vCPUs (AMD EPYC).", "ωB97X-D3(BJ) relaxations and vibrations, and single points in four functionals, in PySCF (6 atoms): 3,253 s on 16 vCPUs (AMD EPYC).", "ωB97X-D3(BJ) relaxations and vibrations, and single points in four functionals, in PySCF, 2 runs (2 to 12 atoms): 10 to 201 s each on 4 vCPUs (AMD EPYC).", "ωB97X-D3(BJ) relaxations and vibrations, and single points in four functionals, in PySCF (16 atoms): 4,504 s on 8 vCPUs (AMD EPYC).", "search for a reaction's path, with the learned potential OrbMol-v2, 2 runs (18 atoms): 651 to 693 s each on 16 vCPUs (AMD EPYC).", "ωB97X-D3(BJ) saddle search and vibrations, and single points in four functionals, in PySCF (18 atoms): 1,444 s on 16 vCPUs (AMD EPYC).", "ωB97X-D3(BJ) relaxation of a complex, its vibrations, and single points in four functionals, in PySCF (18 atoms): 1,041 s on 16 vCPUs (AMD EPYC).", "CCSD(T) in a triple-zeta basis, and MP2 in that and a quadruple-zeta one, in PySCF, 2 runs (16 to 18 atoms): 9,138 to 11,493 s each on 32 vCPUs (AMD EPYC, Intel Xeon).", "CCSD(T) in a triple-zeta basis, and MP2 in that and a quadruple-zeta one, in PySCF, 2 runs (6 to 12 atoms): 253 to 455 s each on 8 vCPUs (Intel Xeon).", "CCSD(T) in a triple-zeta basis, and MP2 in that and a quadruple-zeta one, in PySCF (2 atoms): 4 s on 4 vCPUs (AMD EPYC)."]}